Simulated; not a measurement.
{"material": "P-31m BaSb₂O₆(11-20) on I4₁/amd HfSiO₄(110)", "family": "junctions of semiconductors and insulators", "design": {"substrate": "HfSiO4", "film": "BaSb2O6", "fit": 1}, "method": "One abrupt interface between two stoichiometric slabs in vacuum, at 0 K, with the film strained to the substrate. Indices are on the axes of each space group's standard setting. Each crystal was relaxed beforehand in r²SCAN+rVV10 in VASP. The learned potential PET-MAD ranked its faces and endings, and with D3 chose the arrangement, and but for magnetic metals and some other magnets set the film's thinning and inner displacements and each slab's far face, which DFT holds as they are. r²SCAN+rVV10 in our DFT code (PAW, 480 eV, dipole correction) relaxed up to 6 Å on each side of the interface, and the same atoms of each slab alone, for up to three pairs of endings. The values are those of the pair with the highest work of separation less the cost of its two cuts, which is the potential's less what the bare slabs gain in DFT. Band edges are those of the unstrained bulk crystals in HSE06, plus any spin–orbit shift from r²SCAN in VASP, lined up by the atoms' potentials in each slab's middle, and followed to the interface along any field there.", "check_against_measurements": {"summary": "The valence offsets were compared with published measurements on 103 pairs, whatever face was measured, and the conduction offsets on 40, many of them derived from measured gaps. They were 0.91 and 0.93 eV off (root mean square). Half of the valence offsets were within 0.38 eV, but 19 missed by over 1 eV, and the worst by 3.9 eV. Sorted afterwards, those with a face that is said to be made neutral by a partly filled plane, or with a warning of a field, did no better than predicting no change, and those with a gap of over 6 eV were about 1.2 eV off. The work and the dipole are unchecked. About a fifth of the library was added after this comparison: most of its magnets, ordered alloys and semimetals, every crystal of over 24 atoms, and those with Pr, Nd or a noble gas.", "properties": {"valence offset": {"bar": "missed, with a mean error in a change of 0.92 eV, against a bar of 0.35 and 1.76 for predicting no change", "least_change_taken_as_resolved": "0.95 eV"}, "conduction offset": {"bar": "missed, with a mean error in a change of 0.70 eV, against a bar of 0.35 and 1.42 for predicting no change", "least_change_taken_as_resolved": "0.95 eV"}}}, "warnings": ["Nothing tests how far the two crystals would react in time, or whether this interface could be grown. Other faces, endings or oxygen contents can give very different values."], "caution": "Some of these results are doubtful; see the notes after them.", "substrate": {"formula": "HfSiO4", "space_group": "I4_1/amd", "lattice_lengths_A": [6.557, 6.557, 5.963], "face": "(110)", "cells_in_the_ending": 1, "outer_planes_before_relaxing": "O₂, HfSi at 0.9 Å, O₂ at 1.7 Å, O₂ at 2.3 Å", "on_the_relaxed_bare_face": "each element's outermost atom lies at a depth of 0.0 Å for O, 0.8 Å for Si and 1.0 Å for Hf", "hse06_gap_eV": 7.29, "r2scan_rvv10_gap_without_spin_orbit_coupling_eV": 6.06, "spin_orbit_coupling_included": true, "bare_ionisation_energy_eV": 9.47, "bare_electron_affinity_eV": 2.18}, "film": {"formula": "BaSb2O6", "space_group": "P-31m", "lattice_lengths_A": [5.313, 5.313, 5.758], "face": "(11-20)", "cells_in_the_ending": 1, "outer_planes_before_relaxing": "O₂, O at 0.4 Å, BaSb₂ at 1.0 Å, O at 1.6 Å", "on_the_relaxed_bare_face": "each element's outermost atom lies at a depth of 0.0 Å for O, 1.0 Å for Ba and 1.1 Å for Sb", "note": "The lattice lengths are the unstrained crystal's, and the bare levels the strained film's.", "hse06_gap_eV": 4.87, "r2scan_rvv10_gap_without_spin_orbit_coupling_eV": 3.77, "spin_orbit_coupling_included": true, "bare_ionisation_energy_eV": 8.65, "bare_electron_affinity_eV": 3.78}, "fit": "1 cell of BaSb₂O₆(11-20) on 2 of HfSiO₄(110), with [0001] along [001], in 55.3 Å² and 159 atoms; the film is strained by +3.5% and +0.8% in the plane and −1.2% along its normal", "values": {"valence_offset_eV": 0.45, "conduction_offset_eV": -1.98, "work_of_separation_J_per_m2": 1.73, "shortest_distance_across_A": 1.62, "interface_dipole_eV": -0.37, "alignment": "straddling (type I), with the lower conduction edge in BaSb₂O₆ and the higher valence edge in BaSb₂O₆"}, "standard_errors": {}, "definitions": {"valence_offset_eV": "The film's valence edge less the substrate's.", "conduction_offset_eV": "The film's conduction edge less the substrate's.", "work_of_separation_J_per_m2": "The energy to part the interface into two relaxed slabs, with the film still strained.", "shortest_distance_across_A": "The shortest distance between an atom of the substrate and one of the film.", "interface_dipole_eV": "How far joining raises the film's levels against the substrate's, from where a common vacuum level puts them."}, "search": ["the learned potential PET-MAD, with D3's dispersion, relaxed 32 placings, and has a work of separation of 1.74 J/m² for this one", "HfSiO₄ ends, before relaxing and in one cell of its face, in O₂, HfSi at 0.9 Å, O₂ at 1.7 Å, O₂ at 2.3 Å", "BaSb₂O₆ ends, before relaxing and in one cell of its face, in O₂, O at 0.4 Å, BaSb₂ at 1.0 Å, O at 1.6 Å"], "other_endings": [], "bonding": "shortest distance across 1.62 Å (O–Si, the film's atom first); contacts within 1.17 times their covalent radii and 0.7 Å of both atoms' shortest: O–Si 1.8 per nm² at 1.62 Å, Sb–O 3.6 per nm² at 1.93–2.10 Å, O–Hf 1.8 per nm² at 2.04 Å, Ba–O 3.6 per nm² at 2.65–2.82 Å", "structure": {"cell_A": [[3.225, 5.015, 0.0], [-7.8, 5.015, 0.0], [0.0, 0.0, 50.4]], "symbols": "O O Hf Si O O O O Hf Si O O O O Hf Si O O O O Hf Si O O O O Hf Si O O O O Hf Si O O O O Hf Si O O O O Hf Si O O O O Hf Si O O O O Hf Si O O O O Hf Si O O O O Hf Si O O O O Hf Si O O O O Hf Si O O O O Hf Si O O O O Hf Si O O O O O Ba Sb Sb O O O O O O Ba Sb Sb O O O O O O Ba Sb Sb O O O O O O Ba Sb Sb O O O O O O Ba Sb Sb O O O O O O Ba Sb Sb O O O O O O Ba Sb Sb O O O", "substrate_atoms": 96, "positions_from_the_learned_potential_A": [[-3.63, 6.09, 6.75], [-0.93, 3.93, 6.74], [-5.05, 5.01, 7.8], [-3.43, 7.52, 7.54], [-4.78, 7.23, 8.49], [0.19, 2.81, 8.51], [-6.48, 5.44, 9.18], [1.9, 4.59, 9.19], [1.61, 2.51, 10.0], [-2.29, 5.02, 10.04], [-0.13, 1.36, 10.89], [-4.44, 8.67, 10.89], [0.61, 3.65, 11.48], [-5.18, 6.38, 11.48], [-3.43, 7.52, 12.35], [-5.04, 5.02, 12.35], [-0.84, 4.57, 13.2], [-3.74, 5.46, 13.2], [-4.88, 7.96, 13.81], [0.31, 2.07, 13.81], [-2.29, 5.02, 14.66], [1.61, 2.51, 14.66], [1.47, 3.88, 15.52], [-6.05, 6.15, 15.52], [-3.29, 6.15, 16.12], [-1.28, 3.88, 16.12], [-5.04, 5.02, 16.98], [-3.43, 7.52, 16.98], [-4.74, 7.08, 17.84], [0.16, 2.95, 17.84], [-6.5, 5.46, 18.44], [1.92, 4.57, 18.44], [1.61, 2.51, 19.3], [-2.29, 5.02, 19.3], [-0.16, 1.36, 20.17], [-4.41, 8.67, 20.17], [0.67, 3.63, 20.76], [-5.21, 6.4, 20.76], [-3.41, 7.56, 21.67], [-5.08, 5.04, 21.63], [-0.92, 4.5, 22.26], [-3.74, 5.5, 22.41], [-4.88, 7.95, 23.09], [0.27, 2.1, 23.13], [3.11, 5.03, 23.98], [1.61, 2.52, 23.99], [1.6, 3.84, 24.88], [-6.06, 6.17, 24.85], [-1.34, 1.08, 6.75], [-3.21, 8.94, 6.74], [0.47, 5.01, 7.8], [-1.14, 2.51, 7.54], [-2.49, 2.21, 8.49], [-2.1, 7.83, 8.51], [-0.97, 5.44, 9.18], [-3.61, 4.59, 9.19], [-3.9, 2.51, 10.0], [-0.0, 0.0, 10.04], [-2.42, 6.38, 10.89], [-2.15, 3.65, 10.89], [-4.91, 3.65, 11.48], [0.33, 6.38, 11.48], [-1.14, 2.51, 12.35], [0.47, 5.02, 12.35], [-6.35, 4.57, 13.2], [1.77, 5.46, 13.2], [-2.6, 2.95, 13.81], [-1.98, 7.08, 13.81], [3.22, 5.02, 14.66], [-3.9, 2.51, 14.66], [-4.04, 3.88, 15.52], [-0.54, 6.15, 15.52], [-1.0, 1.14, 16.12], [-3.57, 8.89, 16.12], [0.47, 5.02, 16.98], [-1.14, 2.51, 16.98], [-2.45, 2.07, 17.84], [-2.13, 7.96, 17.84], [-0.98, 5.46, 18.44], [-3.59, 4.57, 18.44], [-0.68, 7.52, 19.3], [3.22, 5.02, 19.3], [-2.41, 6.38, 20.18], [-2.16, 3.62, 20.13], [-4.91, 3.65, 20.8], [0.33, 6.39, 20.79], [-1.16, 2.49, 21.63], [0.46, 4.99, 21.59], [-6.35, 4.61, 22.53], [1.71, 5.46, 22.53], [-2.63, 2.96, 23.38], [-1.98, 7.17, 23.3], [-2.29, 5.05, 23.76], [-0.59, 7.22, 24.23], [-3.38, 5.22, 25.3], [-0.48, 5.63, 24.51], [0.75, 2.86, 43.66], [-2.29, 4.83, 43.66], [-4.39, 6.78, 42.8], [0.07, 5.15, 42.63], [-3.77, 4.9, 42.55], [-6.36, 6.57, 42.55], [-5.76, 4.65, 42.52], [-3.59, 3.06, 41.67], [-0.31, 0.94, 41.66], [-3.09, 5.43, 40.79], [-6.16, 7.41, 40.79], [-0.82, 3.76, 40.56], [-3.62, 7.97, 40.17], [-0.14, 1.97, 39.95], [-2.73, 3.64, 39.96], [-2.07, 1.82, 39.44], [-7.44, 5.32, 38.96], [-4.46, 3.4, 38.96], [0.64, 2.77, 38.3], [-2.34, 4.7, 38.31], [-4.74, 6.24, 37.92], [0.17, 5.29, 37.31], [-4.06, 4.46, 37.31], [-6.64, 6.12, 37.31], [-5.96, 4.33, 36.69], [-3.54, 2.79, 36.32], [-0.56, 0.87, 36.31], [-3.26, 5.28, 35.68], [-6.24, 7.21, 35.68], [-0.84, 3.73, 35.3], [-3.73, 7.79, 34.68], [-0.16, 1.95, 34.68], [-2.74, 3.61, 34.68], [-2.06, 1.83, 34.07], [-7.44, 5.3, 33.69], [-4.46, 3.37, 33.69], [0.64, 2.77, 33.05], [-2.34, 4.7, 33.06], [-4.74, 6.24, 32.67], [0.17, 5.29, 32.06], [-4.06, 4.46, 32.06], [-6.64, 6.12, 32.06], [-5.96, 4.33, 31.45], [-3.52, 2.79, 31.09], [-0.58, 0.89, 31.1], [-3.25, 5.26, 30.41], [-6.25, 7.17, 30.4], [-0.82, 3.74, 29.97], [-3.77, 7.74, 29.32], [-0.18, 1.92, 29.44], [-2.77, 3.59, 29.42], [-2.09, 1.79, 28.88], [-7.64, 5.23, 28.47], [-4.49, 3.27, 28.48], [0.64, 2.65, 27.74], [-2.41, 4.55, 27.73], [-4.9, 6.07, 27.52], [0.28, 5.15, 26.99], [-4.2, 4.33, 26.81], [-6.75, 5.94, 26.82], [-6.16, 4.1, 26.37], [-3.85, 2.69, 25.78], [-0.57, 0.92, 25.76]], "relaxed_positions_A": [[-3.63, 6.09, 6.75], [-0.93, 3.93, 6.74], [-5.05, 5.01, 7.8], [-3.43, 7.52, 7.54], [-4.78, 7.23, 8.49], [0.19, 2.81, 8.51], [-6.48, 5.44, 9.18], [1.9, 4.59, 9.19], [1.61, 2.51, 10.0], [-2.29, 5.02, 10.04], [-0.13, 1.36, 10.89], [-4.44, 8.67, 10.89], [0.61, 3.65, 11.48], [-5.18, 6.38, 11.48], [-3.43, 7.52, 12.35], [-5.04, 5.02, 12.35], [-0.84, 4.57, 13.2], [-3.74, 5.46, 13.2], [-4.88, 7.96, 13.81], [0.31, 2.07, 13.81], [-2.29, 5.02, 14.66], [1.61, 2.51, 14.66], [1.47, 3.88, 15.52], [-6.05, 6.15, 15.52], [-3.29, 6.15, 16.12], [-1.28, 3.88, 16.12], [-5.04, 5.02, 16.98], [-3.43, 7.52, 16.98], [-4.74, 7.08, 17.84], [0.16, 2.95, 17.84], [-6.5, 5.46, 18.44], [1.92, 4.57, 18.44], [1.61, 2.51, 19.3], [-2.29, 5.02, 19.3], [-0.16, 1.36, 20.17], [-4.41, 8.67, 20.17], [0.67, 3.63, 20.75], [-5.22, 6.39, 20.75], [-3.41, 7.56, 21.66], [-5.08, 5.04, 21.63], [-0.92, 4.49, 22.26], [-3.73, 5.51, 22.41], [-4.88, 7.94, 23.09], [0.28, 2.1, 23.11], [3.11, 5.02, 23.98], [1.61, 2.52, 23.98], [1.59, 3.85, 24.87], [-6.06, 6.17, 24.85], [-1.34, 1.08, 6.75], [-3.21, 8.94, 6.74], [0.47, 5.01, 7.8], [-1.14, 2.51, 7.54], [-2.49, 2.21, 8.49], [-2.1, 7.83, 8.51], [-0.97, 5.44, 9.18], [-3.61, 4.59, 9.19], [-3.9, 2.51, 10.0], [-0.0, 0.0, 10.04], [-2.42, 6.38, 10.89], [-2.15, 3.65, 10.89], [-4.91, 3.65, 11.48], [0.33, 6.38, 11.48], [-1.14, 2.51, 12.35], [0.47, 5.02, 12.35], [-6.35, 4.57, 13.2], [1.77, 5.46, 13.2], [-2.6, 2.95, 13.81], [-1.98, 7.08, 13.81], [3.22, 5.02, 14.66], [-3.9, 2.51, 14.66], [-4.04, 3.88, 15.52], [-0.54, 6.15, 15.52], [-1.0, 1.14, 16.12], [-3.57, 8.89, 16.12], [0.47, 5.02, 16.98], [-1.14, 2.51, 16.98], [-2.45, 2.07, 17.84], [-2.13, 7.96, 17.84], [-0.98, 5.46, 18.44], [-3.59, 4.57, 18.44], [-0.68, 7.52, 19.3], [3.22, 5.02, 19.3], [-2.42, 6.38, 20.17], [-2.16, 3.62, 20.13], [-4.9, 3.65, 20.8], [0.32, 6.39, 20.79], [-1.16, 2.48, 21.63], [0.46, 4.99, 21.59], [-6.35, 4.6, 22.53], [1.71, 5.47, 22.53], [-2.63, 2.96, 23.39], [-1.98, 7.17, 23.29], [-2.29, 5.05, 23.76], [-0.6, 7.22, 24.23], [-3.39, 5.21, 25.29], [-0.49, 5.62, 24.5], [0.75, 2.87, 43.63], [-2.29, 4.83, 43.63], [-4.4, 6.79, 42.78], [0.07, 5.16, 42.6], [-3.77, 4.91, 42.52], [-6.36, 6.57, 42.52], [-5.76, 4.66, 42.49], [-3.6, 3.06, 41.64], [-0.31, 0.95, 41.64], [-3.09, 5.44, 40.76], [-6.16, 7.42, 40.76], [-0.83, 3.76, 40.53], [-3.62, 7.98, 40.14], [-0.14, 1.98, 39.93], [-2.74, 3.65, 39.93], [-2.08, 1.82, 39.41], [-7.44, 5.32, 38.94], [-4.46, 3.4, 38.94], [0.64, 2.77, 38.27], [-2.34, 4.7, 38.28], [-4.74, 6.25, 37.9], [0.16, 5.29, 37.28], [-4.06, 4.46, 37.28], [-6.64, 6.12, 37.28], [-5.96, 4.34, 36.67], [-3.54, 2.8, 36.29], [-0.56, 0.87, 36.29], [-3.26, 5.28, 35.65], [-6.24, 7.21, 35.66], [-0.84, 3.74, 35.27], [-3.74, 7.8, 34.66], [-0.16, 1.95, 34.66], [-2.74, 3.62, 34.66], [-2.06, 1.83, 34.04], [-7.44, 5.3, 33.67], [-4.46, 3.38, 33.66], [0.64, 2.77, 33.03], [-2.34, 4.7, 33.03], [-4.74, 6.25, 32.65], [0.16, 5.29, 32.03], [-4.06, 4.46, 32.03], [-6.64, 6.12, 32.03], [-5.96, 4.34, 31.42], [-3.52, 2.8, 31.07], [-0.58, 0.9, 31.08], [-3.25, 5.26, 30.39], [-6.26, 7.18, 30.38], [-0.83, 3.75, 29.94], [-3.77, 7.74, 29.32], [-0.19, 1.92, 29.42], [-2.77, 3.59, 29.41], [-2.09, 1.8, 28.86], [-7.64, 5.23, 28.46], [-4.5, 3.26, 28.46], [0.63, 2.64, 27.72], [-2.42, 4.55, 27.71], [-4.91, 6.06, 27.5], [0.27, 5.16, 27.0], [-4.21, 4.33, 26.8], [-6.76, 5.93, 26.82], [-6.17, 4.1, 26.36], [-3.87, 2.69, 25.78], [-0.58, 0.92, 25.75]], "largest_force_eV_per_A": 0.047}, "notes_on_the_results": {"warnings": ["In the slab of BaSb₂O₆, the elements' potentials have shifted from the bulk's by amounts that differ by 0.43 eV, and their mean places its edges.", "The joined cell has rearranged, moving an atom of O in HfSiO₄ by 1.6 Å, and another search could end elsewhere.", "The crystals have begun to react or mix, and the values include that. These atoms have lost at least half of their shortest bonds to their own crystal, and are bonded to the other: 1 O of HfSiO₄ (from Si to Sb)."]}, "run_times": ["structure search with the learned potential PET-MAD and D3 (159 atoms): 496 s on 16 vCPUs (Intel Xeon).", "r²SCAN+rVV10 potentials and edges of a bulk crystal in our DFT code, 2 runs (9 to 12 atoms): 5 to 7 s each on 16 vCPUs (AMD EPYC).", "HSE06 band edges of a bulk crystal in our DFT code, 2 runs (9 to 12 atoms): 8 to 29 s each on 16 vCPUs (AMD EPYC, Intel Xeon).", "r²SCAN+rVV10 relaxation of a slab in our DFT code, 3 runs (63 to 159 atoms): 88 to 605 s each on 16 vCPUs (Intel Xeon).", "r²SCAN+rVV10 single point of a slab in our DFT code, 3 runs (63 to 159 atoms): 52 to 202 s each on 16 vCPUs (Intel Xeon)."]}